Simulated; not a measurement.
{"property": "nucleation of a metal on a surface: a small cluster, flat against heaped", "metal": "Nb", "atoms": 4, "substrate": "bare TiN(100)", "series": ["Nb clusters on bare TiN(100), by the number of atoms", "Clusters of 4 atoms on bare TiN(100), by the metal", "Clusters of 4 Nb atoms, by the substrate"], "slab": "The slab was cut from the bulk crystal, with 4 atomic layers. The lowest 2 are held at the bulk's places. Its cell has 104 atoms. ", "method": "Plane-wave PAW DFT, with a dipole correction, a 3×3 k-mesh and 0.15 eV of Gaussian smearing, from which the energies are extrapolated to none. r²SCAN+rVV10 (cutoff 510 eV) chose the structures. RPBE (510 eV) and PBEsol (510 eV) relaxed those again wherever they give a value, with no wider search. All are on r²SCAN+rVV10's lattice. In the DFT code each final energy had a search for lower electronic states with collinear spins, which doesn't try every magnetic order. There is no spin–orbit, zero-point or thermal term, and no vibrations were calculated. The free atom is in each method's lowest state, which needn't be the real atom's.", "search": "The learned potentials PET-MAD-S v1.6.0 and PET-OMat-S v1.0.0 (with D3) and a third one relaxed 450 random, grown and altered starts, and any that split or came within 4.3 Å of its periodic image was dropped. r²SCAN+rVV10 at 450 eV on a 2×2 k-mesh shifted off Γ began to relax 14 of their low structures, and went on with 7, of which 4 had the full settings. A potential also chose some of the relaxations' steps, but every structure here ends on DFT's own forces (at most 0.06 eV/Å, or 0.08 in the other relaxed methods).", "definitions": "A cluster is heaped if an atom sits on top of others, or stands over 1.2 Å above one and clearly further from the slab, so an upright one counts. Any other is called flat, and can be tilted, puckered or even three-dimensional. Either may be a saddle. One under which a bond of the slab has parted counts apart, as reacted. Reactions, alloying and defects weren't searched for. But for their difference, the energies are of the lower of flat and heaped, and a positive binding is a gain.", "known_errors": "This method missed our own marks against measurements. In r²SCAN+rVV10, dimers' binding on metals had a median error of 47% (0.09 eV; always guessing the measured median gives 34%), too strong in 6 of 14, with the right sign in 10 of 11 changes over 0.1 eV. Lone atoms' binding, nearly all on metals, had a median error of 26% (0.53 eV; always guessing the measured median gives 15%), too strong in 21 of 26, with the right sign in 48 of 62 changes over 0.1 eV. Whether the flat cluster of six is the lower gave the observed wetting in 50 of 59 pairs, and wrongly said 'wets' in 9 and 'does not wet' in 0, while guessing that metals alone are wetted gets 50. No nitride, silica or passivated face was among these. A search of twice the effort from another seed, on 25 random pairs of this sort, ended over 0.1 eV lower for 8 of 129 structures and as much higher for 1 (by at most 1.2 eV, or 11% of that one's binding against free atoms). It found 6 forms that the first hadn't, and missed 3. With a denser mesh (and a metal one layer thicker) or a wider sheet, the binding per atom of 12 clusters of four against free atoms moved by at most 0.09 eV (2%). Heaped less flat moved by at most 0.11 eV (10% of its mean size), but for one case whose new search missed the lowest heap, by 2.0 eV.", "doubts": ["Some of these results are doubtful; see the notes after them."], "energies_eV": {"binding per atom, against lone adatoms": {"r²SCAN+rVV10": 2.03, "RPBE": 2.03, "PBEsol": 2.24}, "binding of the last atom, against a lone adatom": {"r²SCAN+rVV10": 3.68, "RPBE": 3.59, "PBEsol": 3.95}, "energy per atom over the bulk metal": {"r²SCAN+rVV10": 1.5, "RPBE": 1.51, "PBEsol": 1.49}, "binding per atom, against free atoms": {"r²SCAN+rVV10": 5.26, "RPBE": 4.87, "PBEsol": 6.21}, "binding against two clusters, of 2 and 2 atoms": {"r²SCAN+rVV10": 3.02, "RPBE": 2.74, "PBEsol": 3.03}}, "agreement_on_the_sign": {"binding per atom, against lone adatoms": "all 3 methods agree"}, "structures_in_r²SCAN+rVV10": {"surface_cell_ang": [[10.77, 0.0], [0.0, 10.77]], "flat": {"shape": "planar", "raised_atoms": 0, "distances_between_neighbours_ang": [2.52, 2.52, 2.52, 2.52, 2.99], "each_atom's_nearest_in_the_slab_ang": ["N 2.15", "N 2.04", "N 2.15", "N 2.04"], "heights_over_the_clean_slab's_highest_atom_but_H_ang": [2.08, 1.95, 2.08, 1.95], "largest_move_of_a_slab_atom_but_H_ang": 0.14, "bader_charge_e": 0.69, "atoms'_Hirshfeld_moments_muB": [0.5, 0.3, 0.5, 0.3], "moment_of_the_cell_muB": 2.0, "work_function_eV": 3.33, "binding_within_the_cluster_lifted_off_and_frozen_eV": 10.48, "binding_of_that_frozen_cluster_to_the_slab_eV": 10.58, "distance_to_its_periodic_image_ang": 6.8, "atoms_from_its_middle_ang": ["Nb -0.29 1.47 0.07", "Nb 1.99 0.39 -0.07", "Nb 0.29 -1.47 0.07", "Nb -1.99 -0.39 -0.07"], "nearest_slab_atoms_ang": ["N 2.10 0.42 -2.11", "N -2.10 -0.42 -2.11", "N -0.41 2.07 -1.99", "N 0.41 -2.07 -1.99", "Ti 0.00 0.00 -2.15", "Ti 2.57 -1.71 -2.08", "Ti -2.57 1.71 -2.08", "Ti 1.71 2.57 -2.08", "Ti -1.71 -2.57 -2.08", "Ti 4.21 0.86 -2.16", "Ti -4.21 -0.86 -2.16"]}, "heaped": {"shape": "three-dimensional", "raised_atoms": 1, "distances_between_neighbours_ang": [2.53, 2.54, 2.55, 2.58, 2.64, 2.93], "each_atom's_nearest_in_the_slab_ang": ["N 2.11", "N 4.22", "N 2.33, Ti 2.60", "N 2.39, N 2.52, Ti 2.55"], "heights_over_the_clean_slab's_highest_atom_but_H_ang": [2.12, 4.27, 2.09, 2.02], "largest_move_of_a_slab_atom_but_H_ang": 0.13, "bader_charge_e": 0.74, "atoms'_Hirshfeld_moments_muB": [0.2, 1.5, 0.2, -0.2], "moment_of_the_cell_muB": 1.8, "work_function_eV": 3.23, "binding_within_the_cluster_lifted_off_and_frozen_eV": 11.51, "binding_of_that_frozen_cluster_to_the_slab_eV": 5.45, "distance_to_its_periodic_image_ang": 8.1, "atoms_from_its_middle_ang": ["Nb 1.39 -0.85 -0.51", "Nb -0.33 0.17 1.64", "Nb 0.19 1.39 -0.53", "Nb -1.25 -0.71 -0.60"], "nearest_slab_atoms_ang": ["N 1.79 -1.06 -2.57", "N -0.75 0.62 -2.53", "N -2.34 -1.87 -2.56", "Ti -0.25 -1.59 -2.78", "Ti 1.50 1.06 -2.76", "N 0.95 3.07 -2.56", "Ti -2.87 0.27 -2.75", "Ti -1.19 2.75 -2.75", "Ti 2.24 -3.18 -2.74", "Ti 3.92 -0.63 -2.74"]}}, "lone_adatom": {"binding_against_the_free_atom_eV": {"r²SCAN+rVV10": 3.24, "RPBE": 2.84, "PBEsol": 3.98}, "in_r²SCAN+rVV10": {"each_atom's_nearest_in_the_slab_ang": ["N 1.93"], "heights_over_the_clean_slab's_highest_atom_but_H_ang": [1.84], "largest_move_of_a_slab_atom_but_H_ang": 0.11, "bader_charge_e": 0.11, "atoms'_Hirshfeld_moments_muB": [0.0], "moment_of_the_cell_muB": 0.0, "work_function_eV": 2.67}}, "free_atom's_unpaired_electrons": {"r²SCAN+rVV10": 5.0, "RPBE": 5.0, "PBEsol": 5.0}, "bulk_metal_cohesive_energy_eV": {"r²SCAN+rVV10": 6.76, "RPBE": 6.39, "PBEsol": 7.7}, "clean_slab_in_r²SCAN+rVV10": {"work_function_eV": 2.77}, "other_runs": "Those of the lone adatom, the clean slab and the other references are in this pair's record of two atoms, and each smaller cluster's in its own.", "notes_on_the_results": {"doubts": ["With 4 Nb, a heaped structure that was about 0.9 eV lower on the rough settings didn't keep that form as it was relaxed further. So the heaped one that is left lies high, and the energies that would rest on it are left out.", "The program questioned the state or energy of the free atom in PBEsol (fractionally_occupied_shell)."]}, "run_times": ["relaxations with a learned potential, and not DFT, 5 runs (108 atoms): 1 to 11 s each on one shared H100.", "search for a cluster's structures on the learned potential PET-MAD-S v1.6.0 (108 atoms): 365 s on 8 vCPUs (Intel Xeon).", "search for a cluster's structures on the learned potential PET-OMat-S v1.0.0 (108 atoms): 430 s on 8 vCPUs (AMD EPYC).", "r²SCAN+rVV10 points of a first look at a cluster, in the DFT code, 7 runs (108 atoms): 165 to 229 s each on 8 vCPUs (AMD EPYC 9755).", "r²SCAN+rVV10 points of a first look at a cluster (first steps chosen on PET-MAD-S v1.6.0, corrected to them), in the DFT code, 3 runs (108 atoms): 184 to 212 s each on 8 vCPUs (AMD EPYC 9755).", "r²SCAN+rVV10 points of a first look at a cluster (first steps chosen on PET-OMat-S v1.0.0, corrected to them), in the DFT code, 4 runs (108 atoms): 151 to 269 s each on 8 vCPUs (AMD EPYC 9755, Intel Xeon).", "r²SCAN+rVV10 points that relax a cluster (first steps chosen on PET-OMat-S v1.0.0, corrected to them), in the DFT code, 3 runs (108 atoms): 284 to 1,229 s each on 8 vCPUs (AMD EPYC 9755, Intel Xeon).", "r²SCAN+rVV10 points that relax a cluster, in the DFT code (108 atoms): 877 s on 8 vCPUs (AMD EPYC).", "r²SCAN+rVV10 points that relax a cluster, with the search for lower states (first steps chosen on PET-MAD-S v1.6.0, corrected to them), in the DFT code, 2 runs (108 atoms): 1,773 to 3,596 s each on 32 vCPUs (AMD EPYC 9755, Intel Xeon).", "r²SCAN+rVV10 points that relax a cluster (first steps chosen on PET-MAD-S v1.6.0, corrected to them), in the DFT code (108 atoms): 271 s on 8 vCPUs (AMD EPYC 9755).", "r²SCAN+rVV10 points that relax a cluster, with the search for lower states, in the DFT code (108 atoms): 4,359 s on 32 vCPUs (Intel Xeon).", "r²SCAN+rVV10 points that relax a cluster, with the search for lower states (first steps chosen on PET-OMat-S v1.0.0, corrected to them), in the DFT code (108 atoms): 4,954 s on 32 vCPUs (AMD EPYC 9755).", "RPBE points that relax a cluster, with the search for lower states (first steps chosen on PET-MAD-S v1.6.0, corrected to them), in the DFT code, 2 runs (108 atoms): 574 to 801 s each on 32 vCPUs (AMD EPYC, Intel Xeon).", "PBEsol points that relax a cluster, with the search for lower states (first steps chosen on PET-MAD-S v1.6.0, corrected to them), in the DFT code, 2 runs (108 atoms): 837 to 1,874 s each on 32 vCPUs (Intel Xeon).", "r²SCAN+rVV10 single points of a cluster lifted off its slab, with the search for lower states, in the DFT code, 2 runs (4 atoms): 415 to 540 s each on 8 vCPUs (Intel Xeon)."]}